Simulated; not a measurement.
{"formula": "Fr2TlF4", "space_group": "I4/mmm", "property": "Bader charges", "method": {"name": "r²SCAN, with Bader's analysis of the density", "program": "our DFT code", "known_error": "In our tests on over 100 crystals, our DFT code's and VASP's mean charges of an element differed by 0.01 e in the median, and by about 0.3 e at most, in perchlorates, where our DFT code's match a calculation with all the electrons."}, "notes": ["Sites are numbered by element in the order of the structure's list, and are given only where an element's atoms differ by 0.05 e or more.", "A Bader charge is not an oxidation state: in a salt it's usually smaller, and in an alloy it also counts how the atoms share the space.", "Our own script averages the atoms' charges, and gives any maximum of the density on a bond between two like atoms of a non-metal or metalloid to those atoms.", "Electrons between the atoms, as in an electride, count as an atom's unless the density has a maximum there.", "The values leave out spin–orbit coupling.", "The remaining notes are on the crystal's structure and ground state.", "Nearly all the compounds of Fr from which the hull is built are copies of like elements' compounds, so a missing competing phase is likelier than usual."], "values": {"mean_charges_e": {"Fr": 0.92, "Tl": 1.35, "F": -0.8}, "charges_of_unlike_sites_e": {"F1": -0.76, "F2": -0.83}, "mean_basin_volumes_Å3": {"Fr": 40.8, "Tl": 19.4, "F": 16.8}}, "structure": {"cell": {"a": 4.701, "c": 15.354}, "sites": [["Fr", "4e", 0, 0, 0.3521], ["Tl", "2a", 0, 0, 0], ["F", "4c", 0, 0.5, 0], ["F", "4e", 0, 0, 0.156]], "relaxed_in": "r²SCAN", "starting_structure": "a guess, made by putting other elements into another crystal's structure, with its cell estimated from like compounds, by learned potentials and a fit to DFT's volumes"}, "ground_state": {"method": "r²SCAN", "program": "our DFT code", "energy_above_hull_meV_per_atom": 64, "magnetic_order": "none"}, "run_times": {"this_property": ["Our DFT code, r²SCAN single point with Bader charges (7 atoms, 512 k-points): 24 s on 4 vCPUs (Intel Xeon)."]}}